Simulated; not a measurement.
{"property": "how strain changes a point defect's energies", "host": "α-quartz", "formula": "SiO2", "defect": "B on a site of Si paired with Hf on a site of Si", "symbol": "B_Si–Hf_Si", "method": "Plane-wave PAW DFT, in a supercell of 144 sites with one k-point away from Γ, Gaussian smearing of 0.01 eV and no symmetry, at 0 K and without vibrations, dispersion or spin–orbit coupling. Each charge starts from its own lowest site, structure and spin, which a search of many sites, rebonded shapes and random moves had found in r²SCAN and HSE06, without strain and with an older build. HSE06 relaxed the atoms to 0.005 eV/Å without strain, and to 0.01 at each strain of the series. DD-r²SCAN and r²SCAN each moved the atoms again, without strain. Each method has its own lattice and elastic constants, and its cutoff's middle is 510 eV in HSE06, 570 eV in DD-r²SCAN and 570 eV in r²SCAN. DD-r²SCAN is a dielectric-dependent global hybrid on r²SCAN, whose 41.7% of exact exchange is the inverse of r²SCAN's optical permittivity. G₀W₀ gives only the slope of the host's gap, on r²SCAN's orbitals and lattice and among 4×4×2 k-points, and warned that its gap or screening isn't converged. Each relaxed cell was searched for lower electronic states, with an open shell's net spin held. A strained one starts from the unstrained structure and magnetic order, so another form may come lower under strain. Dipoles come from the stress less the perfect supercell's, averaged over the defect's own symmetry. Charged formation energies have Kumagai and Oba's correction, with r²SCAN's static permittivity and its slope in the strain. Their dipoles take the band edge's own slope, in place of the program's estimated offset.", "known_error": "Against measurements, and as a share of their mean size, HSE06 missed the volumes of 12 dopants in Si, Ge, GaAs and diamond by 20% on average, the pressure shifts of 16 levels in Si, Ge, GaAs and InP by 19%, and the traceless dipoles of 6 defects in Si and diamond by 26%, with every clear sign right. Most of those levels' shifts are largely the band's own. No other host was checked, and so no oxide or nitride.", "definitions": "Strain and stress are positive in tension. The conventional cell's a lies along x and its b in the plane of x and y, and tensors are listed as xx, yy, zz, yz, xz and xy. The elastic dipole is minus the formation energy's slope in the strain, with the atoms' chemical potentials fixed. The relaxation volume is that energy's slope in the pressure, where 1 Å³ is 6.24 meV/GPa. It's the crystal's change of volume at a fixed number of sites. An atom's listed neighbours are only its nearest, and may leave out bonds that are over about a tenth longer. A charged defect's values depend on where its electrons go, and have the Fermi level tied to the valence band's top unless they name the conduction band. Where a strain splits either edge, dipoles and slopes take its mean, while the series takes the highest valence state and the lowest conduction one. Under biaxial strain the crystal is a film on the named plane with a free face, and under uniaxial stress a bar along the named direction with free sides, both by linear elasticity. Slopes are for the printed orientation under each equivalent plane or direction. The series takes at each sign the one that lowers the energy most, as if the defect could turn. Each charge is oriented and turned by itself, so the difference of two charges' printed slopes needn't be a level's. The values hold only for the printed form and its copies under the host's symmetry. Any form on an unlike site or along an unlike bond wasn't strained, though it can lie close in energy and have slopes of the other sign.", "notes": ["In this host relaxation volumes, and the slopes that follow from them, can depend on the supercell's size. In r²SCAN a larger supercell changed 5 of 14 tested states' relaxation volumes in this host by 12 to 26%.", "A charged state's volume from the pressure series' energies is rough in this host. A level that involves a strongly relaxed state can depend on the cell. ", "By the search it can also take the charge +1, at which it wasn't strained.", "All the methods share a supercell and k-point that needn't have the host's symmetry. Where an unpaired electron has nearly equal orbitals to choose from, that can pick one or turn the dipole.", "At a biaxial strain of +2% in HSE06, the charge 0 may have changed its form, as an atom moved 0.33 Å."], "host_crystal": {"space_group": "P3_221", "a_b_c_Å": {"HSE06": [4.982, 4.982, 5.467], "DD-r²SCAN": [4.904, 4.904, 5.392], "r²SCAN": [4.919, 4.919, 5.416]}, "volume_per_atom_Å3": {"HSE06": 13.06, "DD-r²SCAN": 12.48, "r²SCAN": 12.61}, "bulk_modulus_GPa": {"HSE06": 32, "DD-r²SCAN": 36, "r²SCAN": 38}, "elastic_constants_in_HSE06_GPa": {"C11": 87, "C12": -3, "C13": 7, "C14": 20, "C24": -20, "C33": 94, "C44": 55, "C56": 20, "C66": 45}, "band_gap_eV": {"HSE06": 7.7, "DD-r²SCAN": 10.63, "r²SCAN": 6.61}, "gap_under_pressure_meV_per_GPa": {"HSE06": 105.0, "DD-r²SCAN": 129.0, "r²SCAN": 93.1, "G₀W₀": 77.2}, "dipole_to_add_per_unit_charge_for_the_conduction_band_in_HSE06_eV": [3.5, 3.5, 3.0, 0.0, 0.0, 0.0]}, "states": [{"charge": 0, "net_spin_μB": 1, "structure_in_HSE06": {"point_group_within_0.04_Å": "1", "in_words": "One Hf has 4 O at 1.91 to 2.03 Å, and lies 0.33 Å from a site of Si, which in the perfect crystal has 4 neighbours at a mean 1.61 Å. One B has 4 O at 1.40 to 1.50 Å, and lies 0.28 Å from a site of Si, which in the perfect crystal has 4 neighbours at a mean 1.61 Å. One O lies between the sites, with 1 B at 1.47 Å and 1 Hf at 2.03 Å. A site of O, which in the perfect crystal has 2 neighbours at a mean 1.61 Å, is empty, with 1 Hf at 1.29 Å and 1 B at 1.85 Å from its middle. The host's other largest moves are O by 0.50 Å, O by 0.36 Å, O by 0.31 Å and O by 0.30 Å. The largest moments, in μB, are 0.51 on O and 0.40 on O.", "nearest_atoms_Å": ["Hf 0.74 -1.13 -0.79", "O -0.62 0.12 0.04", "B -0.22 1.05 1.11", "O -1.03 0.92 2.25", "O 1.19 0.97 1.38", "O -0.49 2.20 0.17", "O 1.91 -2.03 0.43", "O -0.23 -2.51 -1.69", "O 1.88 -0.42 -2.15", "O 2.37 2.02 3.60"]}, "Bader_charges_and_volumes_in_HSE06": "Hf +2.74 e and 12.3 Å³; B +2.46 e and 1.1 Å³; O -1.09 e and 15.6 Å³; the perfect host's O -1.68 e and 18.2 Å³; the perfect host's Si +3.35 e and 2.7 Å³", "elastic_dipole_eV": {"HSE06": [-4.1, 6.2, 2.7, 0.6, -0.7, 0.6], "DD-r²SCAN": [-4.4, 7.4, -0.9, -2.7, -4.6, -2.2], "r²SCAN": [-3.6, 6.4, 2.4, 0.1, -1.1, 0.0]}, "relaxation_volume_Å3": {"HSE06": 7.7, "DD-r²SCAN": 3.7, "r²SCAN": 7.1}, "slopes_of_the_formation_energy": {"meV_per_%_of_biaxial_strain": {"(0 0 1)": {"HSE06": -17, "DD-r²SCAN": -31, "r²SCAN": -22}}, "meV_per_%_of_strain_under_uniaxial_stress": {"[1 0 0]": {"HSE06": 48, "DD-r²SCAN": 43, "r²SCAN": 49}, "[1 1 0]": {"HSE06": -44, "DD-r²SCAN": -36, "r²SCAN": -42}, "[0 1 0]": {"HSE06": -28, "DD-r²SCAN": -47, "r²SCAN": -36}}}}, {"charge": -1, "net_spin_μB": 0, "structure_in_HSE06": {"point_group_within_0.1_Å": "1", "in_words": "One Hf has 4 O at 1.88 to 1.95 Å, and lies 0.31 Å from a site of Si, which in the perfect crystal has 4 neighbours at a mean 1.61 Å. One B has 4 O at 1.45 to 1.49 Å, and lies 0.26 Å from a site of Si, which in the perfect crystal has 4 neighbours at a mean 1.61 Å. The host's other largest moves are O by 0.56 Å, O by 0.42 Å and O by 0.32 Å.", "nearest_atoms_Å": ["Hf 0.44 -1.18 -0.91", "B -0.50 1.15 0.91", "O -0.63 0.15 -0.13", "O -0.91 2.44 0.35", "O -1.31 0.76 2.06", "O 0.91 1.22 1.35", "O 1.64 -2.02 0.36", "O -0.62 -2.57 -1.76", "O 1.60 -0.50 -2.31"]}, "Bader_charges_and_volumes_in_HSE06": "Hf +2.71 e and 12.3 Å³; B +2.46 e and 1.1 Å³", "elastic_dipole_eV": {"HSE06": [-3.2, 7.6, 0.6, 0.4, -0.2, 1.2], "DD-r²SCAN": [-3.1, 8.2, 0.5, 0.2, -0.7, 0.9], "r²SCAN": [-2.6, 7.8, 0.8, 0.3, -0.4, 1.0]}, "relaxation_volume_Å3": {"HSE06": 8.8, "DD-r²SCAN": 8.8, "r²SCAN": 8.8}, "relaxation_volume_with_the_Fermi_level_at_the_conduction_band_Å3": {"HSE06": -8.1, "DD-r²SCAN": -11.9, "r²SCAN": -6.1}, "slopes_of_the_formation_energy": {"meV_per_%_of_biaxial_strain": {"(0 0 1)": {"HSE06": -43, "DD-r²SCAN": -50, "r²SCAN": -50}}, "meV_per_%_of_strain_under_uniaxial_stress": {"[1 0 0]": {"HSE06": 37, "DD-r²SCAN": 45, "r²SCAN": 41}, "[1 1 0]": {"HSE06": -61, "DD-r²SCAN": -66, "r²SCAN": -63}, "[0 1 0]": {"HSE06": -38, "DD-r²SCAN": -43, "r²SCAN": -40}}}}], "levels": [{"transition": "(0/-1)", "above_the_valence_band_eV": {"HSE06": 2.04, "DD-r²SCAN": 3.77, "r²SCAN": 1.31}, "growth_of_its_distance_from_the_valence_band_meV_per_GPa": {"HSE06": 7, "DD-r²SCAN": 32, "r²SCAN": 11}, "growth_of_its_distance_from_the_conduction_band_meV_per_GPa": {"HSE06": 98, "DD-r²SCAN": 97, "r²SCAN": 82}}], "agreement_of_the_methods": "Each of the defect's volumes and slopes has 3 methods. Of the 13 that aren't close to zero, they agree on every sign, and their range is a median 17% of the largest size. They agree on the order of the charges' volumes. With r²SCAN in a supercell of 288 sites with its own shape and k-point, the relaxation volume of the charge 0 is 7.7 Å³ against 7.1, which differs by 5% of the host's volume per atom. Its dipole's components change by up to 0.6 eV and its principal values by 0.4, of at most 6.4. With r²SCAN in a supercell of 288 sites with its own shape and k-point, the relaxation volume of the charge -1 is 9.9 Å³ against 8.8, which differs by 8% of the host's volume per atom. Its dipole's components change by up to 0.3 eV and its principal values by 0.3, of at most 7.9.", "series_in_HSE06": {"hydrostatic_pressure": {"volume_change_%": [-1.5, 0.0, 1.5], "pressure_GPa": [0.52, 0.0, -0.45], "band_gap_eV": [7.754, 7.702, 7.649], "charge_0": {"change_in_formation_energy_meV": [23, 0, -22], "mean_distance_from_Hf_to_its_4_nearest_O_Å": [1.94, 1.939, 1.938], "mean_distance_from_B_to_its_4_nearest_O_Å": [1.453, 1.454, 1.454]}, "charge_-1": {"change_in_formation_energy_meV": [28, 0, -30], "mean_distance_from_Hf_to_its_4_nearest_O_Å": [1.926, 1.926, 1.926], "mean_distance_from_B_to_its_4_nearest_O_Å": [1.466, 1.466, 1.466]}, "(0/-1)_above_the_valence_band_eV": [2.047, 2.041, 2.033]}, "biaxial_strain_on_(0 0 1)": {"strain_%": [-2.0, -1.0, 0.0, 1.0, 2.0], "stress_GPa": [-1.82, -0.88, 0.0, 0.78, 1.53], "volume_change_per_unit_strain": 1.85, "band_gap_eV": [7.834, 7.768, 7.702, 7.633, 7.55], "rise_of_the_valence_top_beyond_its_mean_slope_meV": [-1, -1, 0, 4, 21], "charge_0": {"change_in_formation_energy_meV": [32, 16, 0, -16, -36], "mean_distance_from_Hf_to_its_4_nearest_O_Å": [1.937, 1.938, 1.939, 1.94, 1.946], "mean_distance_from_B_to_its_4_nearest_O_Å": [1.452, 1.453, 1.454, 1.455, 1.456]}, "charge_-1": {"change_in_formation_energy_meV": [93, 46, 0, -46, -101], "mean_distance_from_Hf_to_its_4_nearest_O_Å": [1.925, 1.926, 1.926, 1.926, 1.926], "mean_distance_from_B_to_its_4_nearest_O_Å": [1.465, 1.466, 1.466, 1.467, 1.467]}, "(0/-1)_above_the_valence_band_eV": [2.103, 2.071, 2.041, 2.011, 1.977]}, "uniaxial_stress_along_[1 0 0]_unless_another_is_named": {"strain_%": [-1.0, 0.0, 1.0], "stress_GPa": [-0.8, 0.0, 0.8], "volume_change_per_unit_strain": 0.89, "band_gap_eV": [7.733, 7.702, 7.657], "rise_of_the_valence_top_beyond_its_mean_slope_meV": [0, 0, 13], "charge_0": {"direction": ["[1 0 0]", null, "[1 1 0]"], "change_in_formation_energy_meV": [-48, 0, -46], "mean_distance_from_Hf_to_its_4_nearest_O_Å": [1.939, 1.939, 1.938], "mean_distance_from_B_to_its_4_nearest_O_Å": [1.453, 1.454, 1.454]}, "charge_-1": {"direction": ["[1 0 0]", null, "[1 1 0]"], "change_in_formation_energy_meV": [-35, 0, -77], "mean_distance_from_Hf_to_its_4_nearest_O_Å": [1.926, 1.926, 1.926], "mean_distance_from_B_to_its_4_nearest_O_Å": [1.466, 1.466, 1.466]}, "(0/-1)_above_the_valence_band_eV": [2.054, 2.041, 2.011]}}, "run_times": ["HSE06 relaxation and search for lower states of the perfect supercell, in the DFT code (144 atoms): 24 s on one H200.", "HSE06 relaxation and search for lower states, in the DFT code, 2 runs (144 atoms): 32 to 39 s each on one H100.", "HSE06 relaxations and searches for lower states under strain of the perfect supercell, in the DFT code, 2 runs (144 atoms): 36 to 37 s each on one H100.", "HSE06 relaxations and searches for lower states under strain of the perfect supercell, in the DFT code, 2 runs (144 atoms): 39 to 68 s each on one H200.", "HSE06 relaxations and searches for lower states under strain, in the DFT code, 2 runs (144 atoms): 190 to 202 s each on one H100.", "DD-r²SCAN relaxation and search for lower states of the perfect supercell, in the DFT code (144 atoms): 47 s on one H200.", "DD-r²SCAN relaxation and search for lower states, in the DFT code, 2 runs (144 atoms): 42 to 69 s each on one H100.", "r²SCAN relaxation and search for lower states of the perfect supercell, in the DFT code (144 atoms): 97 s on 8 vCPUs (AMD EPYC).", "r²SCAN relaxation and search for lower states, in the DFT code, 2 runs (144 atoms): 214 to 373 s each on 8 vCPUs (AMD EPYC 9755).", "r²SCAN relaxation and search for lower states of the perfect supercell, in the DFT code (288 atoms): 246 s on 16 vCPUs (AMD EPYC).", "r²SCAN relaxation and search for lower states, in the DFT code, 2 runs (288 atoms): 523 to 745 s each on 16 vCPUs (AMD EPYC 9755, Intel Xeon 6975P-C)."]}